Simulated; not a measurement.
{"property": "structure and energy of a dislocation's core", "host": "Ge", "host_structure": "diamond-cubic", "dislocation": "Frank partial of vacancy type", "burgers_vector": "1/3⟨111⟩, 3.28 Å long", "line": "⟨110⟩", "fault_plane": "{111}", "form": "5/7 ring, with every atom fourfold (rings as seen along the line)", "series": "The Frank partial of vacancy type by host and by form, and the dislocations of Ge.", "cell": "A periodic cell of 308 atoms, 8.0 Å long along the line, has two straight dislocations of opposite sign, joined by a ribbon of intrinsic stacking fault. Each lies 17 Å from the nearest other, and the cell was strained to cancel its mean stress, except along the line.", "method": "Plane-wave PAW DFT, at 0 K, with no vibrations or spin–orbit coupling. Every run has a cutoff of 330 eV (the middle of its fade, and below the program's default for many elements), with the DFT code's larger frozen core for Ge, and Gaussian smearing of 0.01 eV. r²SCAN relaxed the structures, at its own lattice. The values in HSE06 and a dielectric-dependent r²SCAN hybrid (5.6% exact exchange, which is 1/ε∞ in r²SCAN) are single points on those. Each supercell's energy follows the DFT code's search for lower electronic states, magnetic ones included. Forces are under 0.005 eV/Å on a 1×1×2 k-mesh that is shifted by a quarter step. The final energies and bands are on Γ-centred meshes, of 1×1×6 in r²SCAN, and 1×1×4 in HSE06 and the dielectric-dependent r²SCAN hybrid.", "search": "Classical potentials, fitted to other crystals of this sort or to this one, relaxed 7346 starts from elasticity, some after heating. DFT relaxed 3 of their low or well-known forms. The learned potential PET-MAD then relaxed 320 random leaps from the lowest, and DFT relaxed 1 of its other forms. Only neutral cells of this period were tried.", "definition": "Energies are for each Å of one dislocation, as the mean of the two. The excess is over the same atoms in the perfect crystal, and depends on this cell. The core's energy is that less the array's anisotropic elastic energy and the fault's, such that a lone dipole of width d along x has 2 E_core + 2 K ln(d/b) + γd. So it depends on the choice of b as the core's radius. The excess volume is the cell's over the crystal's for the same atoms, at the crystal's length along the line. Forms are compared by the core's energy, with r²SCAN's elastic and fault energies in every method.", "known_errors": "This kind of calculation missed its check against measurements. Only 4 of 11 HSE06 level depths were within a factor of 1.5 (median error 61%), and those of partials in CdTe, ZnSe and GaN, which charge each other in these cells, were 680–850% too deep. r²SCAN matched 9 of 11 imaged forms, no better than guessing, missing AlN's edge and GaN's mixed core. Two spacings in CdTe were 1% and 11% too wide. Energies and bond lengths are unchecked. For the lowest forms of 12 partials and Lomer dislocations, a cell with 1.8 times the atoms changed the core's energy by 0.005 eV/Å (2%) on average, and the array's HSE06 gap by 0.05 eV (5%). Split and metallic cores can change several times as much. In 19 random cases, twice as many leaps from another seed found a lower form twice, by up to 0.015 eV/Å (4%), and once missed the first search's, by 0.07 eV/Å (12%). In 58 tests of r²SCAN, PBEsol and RPBE on small cells, these settings gave forces within 0.5% of those at 600 eV with the default cores.", "doubts": ["Some of these results are doubtful; see the notes after them."], "excess_energy_eV_per_ang": {"r²SCAN": 0.985, "HSE06": 0.999, "dielectric-dependent r²SCAN hybrid": 1.013}, "agreement": "They span 0.028 eV/Å, or 3% of their mean size.", "in_r²SCAN": {"core_energy_eV_per_ang": 0.674, "elastic_energy_eV_per_ang": 0.252, "prefactor_K_eV_per_ang": 0.376, "fault_energy_mJ_per_m2": 76, "excess_volume_ang3_per_ang": 2.0, "crystal": {"lattice_ang": {"a": 5.678}, "stiffness_GPa": {"C11": 126, "C12": 44, "C44": 67}}}, "forms": {"energy_over_r²SCAN's_lowest_form_eV_per_ang": {"a bonding that a classical potential proposed, split or spread over 7 Å": {"r²SCAN": 0.0, "HSE06": 0.0, "dielectric-dependent r²SCAN hybrid": 0.0}, "5/7 ring, with every atom fourfold (rings as seen along the line)": {"r²SCAN": 0.057, "HSE06": 0.055, "dielectric-dependent r²SCAN hybrid": 0.053}}, "agreement": "No method puts another form more than 0.005 eV/Å below r²SCAN's lowest.", "caution": "Some of these results are doubtful; see the notes after them.", "notes_on_the_results": {"caution": ["The forms' two cores ended from 22 to 25 Å apart along x. The elastic term makes up for that only roughly: one 60° core of Si differed by 0.06 eV/Å (18%) between 17 and 21 Å."]}}, "Kohn_Sham_levels": {"about": "In eV above the perfect crystal's valence edge, as the potential at the atoms farthest from the cores places it, and at the mesh's k-points. Each lowest_empty_level includes any fall that r²SCAN finds on a mesh with 3×3 points across the line, which catches valleys away from Γ. They include the shifts from the array's strain and its fault. Where has_gap is false, bands overlap or are partly filled. bands has up to four filled and four empty ones that reach into the gap (in a magnetic cell each is one spin's), each as its lowest and highest level, its filling, and at its end nearest mid-gap its shares within 2.3 bonds of each core (where an even spread gives 0.11).", "r²SCAN": {"crystal's_gap": 0.34, "highest_filled_level": 0.03, "lowest_empty_level": 0.02, "has_gap": false}, "HSE06": {"crystal's_gap": 0.77, "highest_filled_level": 0.06, "lowest_empty_level": 0.28, "has_gap": true, "bands": [[-0.2, 0.06, 1.0, 0.1, 0.1], [0.28, 1.02, 0.0, 0.19, 0.19], [0.51, 1.02, 0.0, 0.17, 0.17], [0.59, 1.1, 0.0, 0.22, 0.22], [0.65, 1.1, 0.0, 0.08, 0.08]]}, "dielectric-dependent r²SCAN hybrid": {"crystal's_gap": 0.59, "highest_filled_level": 0.05, "lowest_empty_level": 0.15, "has_gap": true}}, "structure_in_r²SCAN": {"about": "z is along the line, and y normal to {111}. The atoms nearest to a core are given as element, x, y and z in Å from its middle, and Löwdin charge in e (less the cell's mean). Atoms count as bonded within 1.2 times the crystal's bond.", "cell_ang": [[22.22, -20.96, -2.4], [19.85, 20.96, 1.72], [0.0, 0.0, 8.03]], "one of the two cores": {"period_ang": 4.02, "in_8.03_ang_of_line": {"rings_of_3_4_5_or_7_atoms": {"5": 4, "7": 6}, "atoms_without_their_four_usual_neighbours": {}}, "shortest_and_longest_bonds_ang": {"Ge–Ge": [2.36, 2.69]}, "least_and_greatest_bond_angle_deg": [86, 134], "least_and_greatest_Voronoi_volume_percent_over_the_crystal's": [-9.8, 10.9], "atoms": ["Ge -0.52 -0.17 6.77 -0.01", "Ge -0.52 -0.17 2.76 -0.01", "Ge -1.11 1.15 4.70 -0.01", "Ge -1.11 1.15 0.68 -0.01", "Ge 1.61 -1.02 3.70 -0.01", "Ge 1.61 -1.02 7.72 -0.01", "Ge 2.68 0.07 5.77 0.01", "Ge 2.68 0.07 1.76 0.01", "Ge -2.22 -1.95 2.46 -0.03", "Ge -2.22 -1.95 6.48 -0.03", "Ge -3.49 0.89 4.55 -0.01", "Ge -3.49 0.89 0.54 -0.01", "Ge -0.90 3.55 4.40 0.01", "Ge -0.90 3.55 0.38 0.01", "Ge 2.55 2.74 6.10 0.00", "Ge 2.55 2.74 2.08 0.00", "Ge -3.48 -1.47 0.45 -0.01", "Ge -3.48 -1.47 4.47 -0.01", "Ge 1.46 -3.60 0.03 0.01", "Ge 1.46 -3.60 4.04 0.01", "Ge 1.50 3.86 4.14 -0.01", "Ge 1.50 3.86 0.12 -0.01"]}}, "notes_on_the_results": {"doubts": ["In r²SCAN this cell has little or no gap, so its energy and structure may depend on the few k-points along the line, and a hybrid's gap or moments there can be false.", "The DFT code warned of gap_may_close in the dielectric-dependent r²SCAN hybrid."]}, "run_times": ["r²SCAN relaxations of a clean dipole's atoms and cell, in the DFT code, 3 runs (308 to 312 atoms): 468 to 519 s each on 16 vCPUs (AMD EPYC).", "r²SCAN band edges of a clean dipole, in the DFT code, 2 runs (308 atoms): 35 to 63 s each on 16 vCPUs (AMD EPYC).", "r²SCAN band edges of a clean dipole, in the DFT code (308 atoms): 27 s on one H200.", "r²SCAN single point of a clean dipole, with a search for lower electronic states, in the DFT code (308 atoms): 319 s on 16 vCPUs (AMD EPYC).", "HSE06 single point of a clean dipole, with a search for lower electronic states, in the DFT code (308 atoms): 30 s on one H200.", "dielectric-dependent r²SCAN hybrid single point of a clean dipole, with a search for lower electronic states, in the DFT code (308 atoms): 47 s on one H100.", "r²SCAN relaxations of the stacking fault alone, in the DFT code (12 atoms): 44 s on 8 vCPUs (AMD EPYC).", "a search for other forms of the cores, with the learned potential PET-MAD, 2 runs (308 to 312 atoms): 465 to 675 s each on 16 vCPUs (AMD EPYC, Intel Xeon).", "r²SCAN single point of the perfect supercell, with a search for lower electronic states, in the DFT code (336 atoms): 19 s on one H200.", "HSE06 single point of the perfect supercell, with a search for lower electronic states, in the DFT code (336 atoms): 25 s on one H200.", "dielectric-dependent r²SCAN hybrid single point of the perfect supercell, with a search for lower electronic states, in the DFT code (336 atoms): 34 s on one H200."]}